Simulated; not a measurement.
{"material": "C2/m Al₂O₃(100) on R-3m Sr₂NI(0001)", "family": "junctions of semiconductors and insulators", "design": {"substrate": "Sr2NI", "film": "Al2O3 C2/m", "fit": 1}, "method": "One abrupt interface between two stoichiometric slabs in vacuum, at 0 K, with the film strained to the substrate. Indices are on the axes of each space group's standard setting. Each crystal was relaxed beforehand in r²SCAN+rVV10 in VASP. The learned potential PET-MAD ranked its faces and endings, and with D3 chose the arrangement, and but for magnetic metals and some other magnets set the film's thinning and inner displacements and each slab's far face, which DFT holds as they are. r²SCAN+rVV10 in our DFT code (PAW, 480 eV, dipole correction) relaxed up to 6 Å on each side of the interface, and the same atoms of each slab alone, for up to three pairs of endings. The values are those of the pair with the highest work of separation less the cost of its two cuts, which is the potential's less what the bare slabs gain in DFT. Band edges are those of the unstrained bulk crystals in HSE06, plus any spin–orbit shift from r²SCAN in VASP, lined up by the atoms' potentials in each slab's middle, and followed to the interface along any field there.", "check_against_measurements": {"summary": "The valence offsets were compared with published measurements on 103 pairs, whatever face was measured, and the conduction offsets on 40, many of them derived from measured gaps. They were 0.91 and 0.93 eV off (root mean square). Half of the valence offsets were within 0.38 eV, but 19 missed by over 1 eV, and the worst by 3.9 eV. Sorted afterwards, those with a face that is said to be made neutral by a partly filled plane, or with a warning of a field, did no better than predicting no change, and those with a gap of over 6 eV were about 1.2 eV off. The work and the dipole are unchecked. About a fifth of the library was added after this comparison: most of its magnets, ordered alloys and semimetals, every crystal of over 24 atoms, and those with Pr, Nd or a noble gas.", "properties": {"valence offset": {"bar": "missed, with a mean error in a change of 0.92 eV, against a bar of 0.35 and 1.76 for predicting no change", "least_change_taken_as_resolved": "0.95 eV"}, "conduction offset": {"bar": "missed, with a mean error in a change of 0.70 eV, against a bar of 0.35 and 1.42 for predicting no change", "least_change_taken_as_resolved": "0.95 eV"}}}, "known_limit": "Our DFT code often warns that a k-mesh, which is shifted off Γ, lacks the crystal's symmetry. For 107 bulk crystals with that warning, the HSE06 gaps were within 0.1 eV of VASP's. Its effect on the slabs is untested.", "warnings": ["Nothing tests how far the two crystals would react in time, or whether this interface could be grown. Other faces, endings or oxygen contents can give very different values."], "caution": "Some of these results are doubtful; see the notes after them.", "substrate": {"formula": "Sr2NI", "space_group": "R-3m", "lattice_lengths_A": [4.003, 4.003, 23.135], "face": "(0001)", "cells_in_the_ending": 2, "outer_planes_before_relaxing": "I, Sr₂ at 2.5 Å", "on_the_relaxed_bare_face": "each element's outermost atom lies at a depth of 0.0 Å for I, 2.4 Å for Sr and 3.7 Å for N", "hse06_gap_eV": 2.8, "r2scan_rvv10_gap_without_spin_orbit_coupling_eV": 2.2, "spin_orbit_coupling_included": true, "bare_ionisation_energy_eV": 5.92, "bare_electron_affinity_eV": 3.12}, "film": {"formula": "Al2O3", "space_group": "C2/m", "lattice_lengths_A": [11.754, 2.903, 5.61], "face": "(100)", "cells_in_the_ending": 1, "outer_planes_before_relaxing": "AlO₂, Al at 0.9 Å, O₂ at 2.0 Å", "on_the_relaxed_bare_face": "each element's outermost atom lies at a depth of 0.0 Å for O and 0.3 Å for Al", "note": "The lattice lengths are the unstrained crystal's, and the bare levels the strained film's.", "hse06_gap_eV": 6.64, "r2scan_rvv10_gap_without_spin_orbit_coupling_eV": 5.57, "spin_orbit_coupling_included": false, "bare_ionisation_energy_eV": 7.94, "bare_electron_affinity_eV": 1.31}, "fit": "5 cells of Al₂O₃(100) on 6 of Sr₂NI(0001), with [021] along [1-210], in 83.3 Å² and 272 atoms; the film is strained by +3.8% and −1.5% in the plane and −1.1% along its normal", "values": {"valence_offset_eV": -1.8, "conduction_offset_eV": 2.04, "work_of_separation_J_per_m2": 0.17, "shortest_distance_across_A": 3.45, "interface_dipole_eV": 0.23, "alignment": "straddling (type I), with the lower conduction edge in Sr₂NI and the higher valence edge in Sr₂NI"}, "standard_errors": {}, "definitions": {"valence_offset_eV": "The film's valence edge less the substrate's.", "conduction_offset_eV": "The film's conduction edge less the substrate's.", "work_of_separation_J_per_m2": "The energy to part the interface into two relaxed slabs, with the film still strained.", "shortest_distance_across_A": "The shortest distance between an atom of the substrate and one of the film.", "interface_dipole_eV": "How far joining raises the film's levels against the substrate's, from where a common vacuum level puts them."}, "search": ["the learned potential PET-MAD, with D3's dispersion, relaxed 32 placings, and has a work of separation of 0.13 J/m² for this one", "Sr₂NI(0001) is made neutral by a partly filled outer plane, and ends, before relaxing and in 2 cells of its face, in I, Sr₂ at 2.5 Å", "Al₂O₃ ends, before relaxing and in one cell of its face, in AlO₂, Al at 0.9 Å, O₂ at 2.0 Å"], "other_endings": [], "bonding": "shortest distance across 3.45 Å (O–I, the film's atom first); contacts within 1.17 times their covalent radii and 0.7 Å of both atoms' shortest: none", "structure": {"cell_A": [[-8.005, 0.0, 0.0], [-2.001, -10.399, 0.0], [0.0, 0.0, 60.48]], "symbols": "I Sr Sr N N Sr Sr I I Sr Sr N N Sr Sr I I Sr Sr N N Sr Sr I I Sr Sr N N Sr Sr I I Sr Sr N N Sr Sr I I Sr Sr N N Sr Sr I I Sr Sr N N Sr Sr I I Sr Sr N N Sr Sr I I Sr Sr N N Sr Sr I O O Al Al O O Al Al O O O O Al Al O O Al Al O O O O Al Al O O Al Al O O O O Al Al O O Al Al O O O O Al Al O O Al Al O O O O Al Al O O Al Al O O O O Al Al O O Al Al O O O O Al Al O O Al Al O O O O Al Al O O Al Al O O O O Al Al O O Al Al O O O O Al Al O O Al Al O O O O Al Al O O Al Al O O O O Al Al O O Al Al O O O O Al Al O O Al Al O O O O Al Al O O Al Al O O O O Al Al O O Al Al O O O O Al Al O O Al Al O O O O Al Al O O Al Al O O O O Al Al O O Al Al O O O O Al Al O O Al Al O O", "substrate_atoms": 72, "positions_from_the_learned_potential_A": [[-6.04, -5.79, 6.83], [-7.96, -6.91, 9.26], [-6.06, -3.5, 9.19], [-8.03, -4.63, 10.57], [-1.98, -8.08, 10.53], [-2.01, -5.79, 11.84], [-5.99, -5.77, 11.87], [-4.0, -6.93, 14.38], [-8.01, -6.93, 14.38], [-8.01, -4.62, 16.92], [-2.0, -8.09, 16.92], [-6.0, -5.78, 18.24], [-2.0, -5.78, 18.24], [-8.01, -6.93, 19.55], [-4.0, -6.93, 19.55], [-2.0, -8.09, 22.09], [-8.01, -4.62, 22.09], [-6.03, -5.78, 24.61], [-1.98, -5.78, 24.65], [-4.0, -6.93, 25.9], [-8.05, -6.95, 25.96], [-5.97, -8.04, 27.28], [-2.08, -8.14, 27.23], [-5.9, -5.73, 29.61], [-4.04, -9.26, 6.83], [-5.96, -10.38, 9.26], [-4.06, -6.97, 9.19], [-6.02, -8.1, 10.57], [-5.99, -1.14, 10.53], [-8.02, -9.25, 11.84], [-3.99, -9.24, 11.87], [-8.01, -0.0, 14.38], [-4.0, -0.0, 14.38], [-6.0, -8.09, 16.92], [-6.0, -1.16, 16.92], [-4.0, -9.24, 18.24], [-8.01, -9.24, 18.24], [-6.0, -10.4, 19.55], [-10.01, -10.4, 19.55], [-6.0, -1.16, 22.09], [-6.0, -8.09, 22.09], [-4.03, -9.25, 24.61], [-8.0, -9.23, 24.64], [-9.99, -10.39, 25.91], [-4.02, -0.01, 25.92], [-1.93, -1.14, 27.28], [-6.01, -1.17, 27.2], [-4.1, -9.29, 29.61], [-8.04, -2.33, 6.83], [-1.96, -3.44, 9.26], [-0.06, -0.03, 9.19], [-2.02, -1.16, 10.57], [-3.99, -4.61, 10.53], [-4.02, -2.32, 11.84], [-7.99, -2.3, 11.87], [-6.0, -3.47, 14.38], [-2.0, -3.47, 14.38], [-2.0, -1.16, 16.92], [-4.0, -4.62, 16.92], [-8.01, -2.31, 18.24], [-4.0, -2.31, 18.24], [-2.0, -3.47, 19.55], [-6.0, -3.47, 19.55], [-4.0, -4.62, 22.09], [-2.0, -1.16, 22.09], [-8.01, -2.32, 24.62], [-3.98, -2.3, 24.62], [-5.99, -3.46, 25.89], [-2.01, -3.48, 25.96], [-7.94, -4.58, 27.31], [-4.04, -4.65, 27.2], [-7.87, -2.23, 29.62], [-8.71, -5.12, 53.65], [-2.97, -2.74, 53.63], [-2.84, -0.81, 53.39], [-1.83, -3.93, 52.86], [-0.82, -2.9, 51.84], [-2.87, -0.8, 51.57], [-3.84, -1.87, 50.6], [-0.88, -2.82, 49.97], [-2.73, -3.02, 49.87], [-8.94, -4.86, 49.77], [-0.78, -2.94, 48.03], [-8.97, -6.88, 47.91], [-8.83, -4.99, 47.86], [-1.86, -1.8, 47.15], [-2.82, -2.88, 46.16], [-8.91, -4.9, 46.01], [-7.87, -3.9, 45.03], [-2.91, -2.79, 44.31], [-2.76, -0.9, 44.26], [-2.95, -4.84, 44.14], [-2.79, -2.93, 42.4], [-0.98, -4.79, 42.27], [-0.84, -2.9, 42.22], [-3.88, -1.79, 41.51], [-2.84, -0.79, 40.52], [-0.92, -2.8, 40.38], [-1.88, -3.89, 39.39], [-6.93, -4.85, 38.67], [-8.78, -5.04, 38.62], [-2.97, -2.75, 38.5], [-2.81, -0.82, 36.76], [-3.02, -4.74, 36.66], [-2.87, -2.86, 36.57], [-7.91, -3.82, 35.93], [-8.89, -4.89, 34.96], [-2.94, -2.78, 34.69], [-3.92, -3.83, 33.67], [-8.91, -4.88, 33.15], [-2.78, -5.02, 32.9], [-9.05, -6.81, 32.87], [-2.71, -7.2, 53.65], [-4.97, -4.82, 53.63], [-4.84, -2.89, 53.39], [-3.83, -6.01, 52.86], [-2.82, -4.98, 51.84], [-4.87, -2.88, 51.57], [-5.84, -3.95, 50.6], [-2.88, -4.9, 49.97], [-4.73, -5.1, 49.87], [-2.94, -6.94, 49.77], [-2.78, -5.02, 48.03], [-2.97, -8.96, 47.91], [-2.82, -7.07, 47.86], [-3.86, -3.88, 47.15], [-4.82, -4.96, 46.16], [-2.91, -6.98, 46.01], [-1.87, -5.98, 45.03], [-4.91, -4.87, 44.31], [-4.76, -2.98, 44.26], [-4.96, -6.92, 44.14], [-4.8, -5.01, 42.4], [-2.98, -6.87, 42.27], [-2.84, -4.98, 42.22], [-5.88, -3.87, 41.51], [-4.84, -2.87, 40.52], [-2.93, -4.88, 40.38], [-3.88, -5.96, 39.39], [-8.93, -6.93, 38.67], [-2.78, -7.12, 38.62], [-4.97, -4.83, 38.5], [-4.82, -2.9, 36.76], [-5.02, -6.82, 36.66], [-4.87, -4.94, 36.57], [-1.91, -5.9, 35.94], [-2.88, -6.97, 34.96], [-4.93, -4.86, 34.69], [-5.92, -5.91, 33.67], [-2.91, -6.96, 33.15], [-4.78, -7.1, 32.9], [-3.03, -8.88, 32.9], [-4.71, -9.28, 53.65], [-6.97, -6.9, 53.63], [-6.84, -4.97, 53.39], [-5.83, -8.09, 52.86], [-4.82, -7.06, 51.84], [-6.87, -4.96, 51.57], [-7.84, -6.02, 50.6], [-4.88, -6.98, 49.97], [-6.73, -7.18, 49.87], [-4.94, -9.02, 49.77], [-4.78, -7.1, 48.03], [-2.97, -0.64, 47.91], [-4.82, -9.15, 47.86], [-5.86, -5.96, 47.15], [-6.82, -7.04, 46.16], [-4.91, -9.06, 46.01], [-3.87, -8.06, 45.03], [-6.91, -6.95, 44.31], [-6.77, -5.06, 44.26], [-6.96, -9.0, 44.14], [-6.8, -7.09, 42.4], [-4.99, -8.95, 42.27], [-4.84, -7.06, 42.22], [-7.88, -5.95, 41.51], [-6.84, -4.95, 40.52], [-4.93, -6.96, 40.38], [-5.89, -8.04, 39.39], [-2.92, -9.01, 38.67], [-4.78, -9.2, 38.62], [-6.97, -6.91, 38.5], [-6.82, -4.98, 36.76], [-7.02, -8.9, 36.66], [-6.87, -7.02, 36.57], [-3.91, -7.98, 35.93], [-4.89, -9.05, 34.95], [-6.94, -6.94, 34.69], [-7.92, -7.99, 33.67], [-4.91, -9.04, 33.13], [-6.79, -9.18, 32.9], [-3.04, -0.57, 32.88], [-4.71, -0.96, 53.65], [-8.97, -8.98, 53.63], [-8.84, -7.05, 53.39], [-7.83, -10.17, 52.86], [-6.82, -9.14, 51.84], [-8.87, -7.04, 51.57], [-1.84, -8.1, 50.6], [-6.88, -9.06, 49.97], [-8.73, -9.26, 49.87], [-4.94, -0.7, 49.77], [-6.78, -9.18, 48.03], [-4.97, -2.72, 47.91], [-4.82, -0.83, 47.86], [-7.87, -8.04, 47.15], [-8.83, -9.12, 46.16], [-4.91, -0.74, 46.01], [-5.87, -10.14, 45.03], [-8.91, -9.03, 44.31], [-8.77, -7.14, 44.26], [-6.96, -0.68, 44.14], [-8.8, -9.17, 42.4], [-4.99, -0.63, 42.27], [-6.84, -9.14, 42.22], [-1.88, -8.03, 41.51], [-8.84, -7.03, 40.52], [-6.93, -9.04, 40.38], [-7.89, -10.12, 39.39], [-2.92, -0.69, 38.67], [-4.78, -0.88, 38.62], [-8.98, -8.99, 38.5], [-8.82, -7.06, 36.76], [-7.02, -0.58, 36.66], [-8.87, -9.1, 36.57], [-5.91, -10.06, 35.93], [-4.88, -0.73, 34.96], [-8.93, -9.02, 34.69], [-9.92, -10.07, 33.69], [-4.91, -0.72, 33.15], [-6.79, -0.86, 32.91], [-5.04, -2.65, 32.87], [-6.71, -3.04, 53.65], [-0.96, -0.66, 53.63], [-2.84, -9.13, 53.39], [-7.83, -1.85, 52.86], [-6.82, -0.82, 51.84], [-2.87, -9.12, 51.57], [-3.84, -10.18, 50.6], [-6.88, -0.74, 49.97], [-0.73, -0.94, 49.87], [-6.94, -2.78, 49.77], [-6.78, -0.86, 48.03], [-6.97, -4.8, 47.91], [-6.83, -2.91, 47.86], [-9.87, -10.12, 47.15], [-0.82, -0.8, 46.16], [-6.91, -2.82, 46.01], [-5.87, -1.82, 45.03], [-0.91, -0.71, 44.31], [-2.76, -9.22, 44.26], [-0.95, -2.76, 44.14], [-0.79, -0.85, 42.4], [-6.99, -2.71, 42.27], [-6.84, -0.82, 42.22], [-3.88, -10.11, 41.51], [-2.84, -9.11, 40.52], [-6.93, -0.72, 40.38], [-7.89, -1.81, 39.39], [-4.92, -2.77, 38.67], [-6.78, -2.96, 38.62], [-0.97, -0.67, 38.5], [-2.82, -9.14, 36.76], [-1.02, -2.67, 36.66], [-0.87, -0.78, 36.57], [-5.91, -1.74, 35.93], [-6.88, -2.81, 34.95], [-0.93, -0.71, 34.69], [-1.92, -1.76, 33.68], [-6.91, -2.8, 33.14], [-0.79, -2.94, 32.92], [-7.05, -4.73, 32.88]], "relaxed_positions_A": [[-6.04, -5.79, 6.83], [-7.96, -6.91, 9.26], [-6.06, -3.5, 9.19], [-8.03, -4.63, 10.57], [-1.98, -8.08, 10.53], [-2.01, -5.79, 11.84], [-5.99, -5.77, 11.87], [-4.0, -6.93, 14.38], [-8.01, -6.93, 14.38], [-8.01, -4.62, 16.92], [-2.0, -8.09, 16.92], [-6.0, -5.78, 18.24], [-2.0, -5.78, 18.24], [-8.01, -6.93, 19.55], [-4.0, -6.93, 19.55], [-2.0, -8.09, 22.09], [-8.01, -4.62, 22.09], [-6.02, -5.78, 24.61], [-1.98, -5.77, 24.65], [-3.99, -6.93, 25.92], [-8.03, -6.94, 25.97], [-5.97, -8.05, 27.28], [-2.07, -8.13, 27.24], [-5.92, -5.74, 29.64], [-4.04, -9.26, 6.83], [-5.96, -10.38, 9.26], [-4.06, -6.97, 9.19], [-6.02, -8.1, 10.57], [-5.99, -1.14, 10.53], [-8.02, -9.25, 11.84], [-3.99, -9.24, 11.87], [-8.01, 0.0, 14.38], [-4.0, 0.0, 14.38], [-6.0, -8.09, 16.92], [-6.0, -1.16, 16.92], [-4.0, -9.24, 18.24], [-8.01, -9.24, 18.24], [-6.0, -10.4, 19.55], [-10.01, -10.4, 19.55], [-6.0, -1.16, 22.09], [-6.0, -8.09, 22.09], [-4.02, -9.25, 24.62], [-8.0, -9.23, 24.64], [-9.99, -10.39, 25.93], [-4.01, -0.01, 25.93], [-1.94, -1.14, 27.28], [-6.02, -1.18, 27.2], [-4.09, -9.29, 29.66], [-8.04, -2.33, 6.83], [-1.96, -3.44, 9.26], [-0.06, -0.03, 9.19], [-2.02, -1.16, 10.57], [-3.99, -4.61, 10.53], [-4.02, -2.32, 11.84], [-7.99, -2.3, 11.87], [-6.0, -3.47, 14.38], [-2.0, -3.47, 14.38], [-2.0, -1.16, 16.92], [-4.0, -4.62, 16.92], [-8.01, -2.31, 18.24], [-4.0, -2.31, 18.24], [-2.0, -3.47, 19.55], [-6.0, -3.47, 19.55], [-4.0, -4.62, 22.09], [-2.0, -1.16, 22.09], [-8.01, -2.32, 24.62], [-3.98, -2.3, 24.63], [-5.99, -3.46, 25.9], [-2.01, -3.47, 25.96], [-7.94, -4.59, 27.3], [-4.04, -4.64, 27.21], [-7.89, -2.25, 29.65], [-8.71, -5.12, 53.65], [-2.97, -2.74, 53.62], [-2.84, -0.81, 53.38], [-1.83, -3.93, 52.86], [-0.82, -2.9, 51.84], [-2.87, -0.8, 51.57], [-3.84, -1.86, 50.6], [-0.88, -2.82, 49.97], [-2.73, -3.02, 49.87], [-8.94, -4.86, 49.77], [-0.78, -2.94, 48.03], [-8.97, -6.88, 47.91], [-8.83, -4.99, 47.86], [-1.86, -1.8, 47.14], [-2.82, -2.88, 46.15], [-8.92, -4.9, 46.01], [-7.87, -3.9, 45.02], [-2.91, -2.79, 44.31], [-2.77, -0.9, 44.26], [-2.96, -4.84, 44.13], [-2.8, -2.92, 42.39], [-0.99, -4.78, 42.27], [-0.84, -2.89, 42.22], [-3.88, -1.78, 41.5], [-2.84, -0.78, 40.52], [-0.93, -2.8, 40.37], [-1.89, -3.88, 39.38], [-6.93, -4.85, 38.67], [-8.79, -5.04, 38.62], [-2.97, -2.75, 38.5], [-2.81, -0.82, 36.76], [-3.02, -4.74, 36.66], [-2.87, -2.86, 36.56], [-7.91, -3.82, 35.92], [-8.89, -4.89, 34.96], [-2.94, -2.78, 34.69], [-3.92, -3.83, 33.67], [-8.91, -4.87, 33.15], [-2.78, -5.02, 32.9], [-9.05, -6.81, 32.87], [-2.71, -7.2, 53.65], [-4.97, -4.82, 53.62], [-4.84, -2.89, 53.38], [-3.83, -6.01, 52.86], [-2.82, -4.98, 51.84], [-4.87, -2.88, 51.57], [-5.84, -3.94, 50.6], [-2.88, -4.9, 49.97], [-4.73, -5.1, 49.87], [-2.94, -6.94, 49.77], [-2.78, -5.02, 48.03], [-2.97, -8.96, 47.91], [-2.83, -7.07, 47.86], [-3.87, -3.88, 47.14], [-4.83, -4.96, 46.15], [-2.91, -6.98, 46.01], [-1.87, -5.98, 45.02], [-4.91, -4.87, 44.31], [-4.77, -2.98, 44.26], [-4.96, -6.92, 44.13], [-4.8, -5.0, 42.39], [-2.99, -6.86, 42.27], [-2.84, -4.97, 42.22], [-5.88, -3.86, 41.5], [-4.84, -2.86, 40.52], [-2.93, -4.88, 40.37], [-3.89, -5.96, 39.38], [-8.93, -6.93, 38.67], [-2.78, -7.12, 38.62], [-4.98, -4.83, 38.5], [-4.82, -2.9, 36.76], [-5.02, -6.82, 36.65], [-4.87, -4.94, 36.56], [-1.91, -5.9, 35.94], [-2.88, -6.96, 34.96], [-4.93, -4.86, 34.69], [-5.92, -5.91, 33.67], [-2.91, -6.96, 33.15], [-4.78, -7.1, 32.92], [-3.03, -8.88, 32.91], [-4.71, -9.28, 53.65], [-6.97, -6.9, 53.62], [-6.84, -4.97, 53.38], [-5.83, -8.09, 52.86], [-4.82, -7.06, 51.84], [-6.87, -4.96, 51.57], [-7.84, -6.02, 50.6], [-4.89, -6.98, 49.97], [-6.74, -7.18, 49.87], [-4.94, -9.02, 49.77], [-4.78, -7.1, 48.03], [-2.97, -0.64, 47.91], [-4.83, -9.15, 47.86], [-5.87, -5.96, 47.14], [-6.83, -7.04, 46.15], [-4.91, -9.06, 46.01], [-3.87, -8.06, 45.02], [-6.91, -6.95, 44.31], [-6.77, -5.06, 44.26], [-6.96, -9.0, 44.13], [-6.8, -7.08, 42.39], [-4.99, -8.94, 42.27], [-4.84, -7.05, 42.22], [-7.89, -5.94, 41.5], [-6.84, -4.94, 40.52], [-4.93, -6.96, 40.37], [-5.89, -8.04, 39.38], [-2.93, -9.01, 38.67], [-4.78, -9.2, 38.62], [-6.98, -6.91, 38.5], [-6.82, -4.98, 36.75], [-7.02, -8.9, 36.66], [-6.87, -7.02, 36.56], [-3.92, -7.98, 35.92], [-4.89, -9.05, 34.94], [-6.94, -6.94, 34.69], [-7.92, -7.99, 33.67], [-4.91, -9.04, 33.12], [-6.79, -9.18, 32.89], [-3.04, -0.57, 32.89], [-4.71, -0.96, 53.65], [-8.97, -8.98, 53.62], [-8.85, -7.05, 53.38], [-7.83, -10.17, 52.86], [-6.82, -9.14, 51.84], [-8.87, -7.04, 51.57], [-1.84, -8.1, 50.6], [-6.89, -9.06, 49.97], [-8.74, -9.26, 49.87], [-4.94, -0.7, 49.77], [-6.78, -9.18, 48.03], [-4.97, -2.72, 47.91], [-4.83, -0.83, 47.86], [-7.87, -8.04, 47.14], [-8.83, -9.12, 46.15], [-4.91, -0.74, 46.01], [-5.87, -10.14, 45.02], [-8.91, -9.03, 44.31], [-8.77, -7.14, 44.26], [-6.96, -0.68, 44.13], [-8.8, -9.16, 42.39], [-4.99, -0.63, 42.27], [-6.85, -9.13, 42.22], [-1.88, -8.02, 41.5], [-8.84, -7.02, 40.52], [-6.93, -9.04, 40.37], [-7.89, -10.12, 39.38], [-2.93, -0.69, 38.67], [-4.78, -0.88, 38.62], [-8.98, -8.99, 38.5], [-8.82, -7.07, 36.76], [-7.02, -0.58, 36.65], [-8.87, -9.1, 36.56], [-5.91, -10.06, 35.93], [-4.88, -0.73, 34.95], [-8.93, -9.02, 34.69], [-9.92, -10.07, 33.68], [-4.91, -0.72, 33.14], [-6.78, -0.86, 32.92], [-5.04, -2.65, 32.87], [-6.71, -3.04, 53.65], [-0.97, -0.66, 53.62], [-2.84, -9.13, 53.38], [-7.83, -1.85, 52.86], [-6.82, -0.82, 51.84], [-2.87, -9.12, 51.57], [-3.84, -10.18, 50.6], [-6.89, -0.74, 49.97], [-0.73, -0.94, 49.87], [-6.94, -2.78, 49.77], [-6.78, -0.86, 48.03], [-6.97, -4.8, 47.91], [-6.83, -2.91, 47.86], [-9.87, -10.12, 47.14], [-0.82, -0.8, 46.15], [-6.92, -2.82, 46.01], [-5.87, -1.82, 45.02], [-0.91, -0.71, 44.31], [-2.77, -9.22, 44.26], [-0.96, -2.76, 44.13], [-0.8, -0.84, 42.39], [-6.99, -2.71, 42.27], [-6.85, -0.81, 42.22], [-3.88, -10.1, 41.5], [-2.84, -9.1, 40.52], [-6.93, -0.72, 40.37], [-7.89, -1.8, 39.38], [-4.93, -2.77, 38.67], [-6.78, -2.96, 38.62], [-0.97, -0.67, 38.5], [-2.82, -9.14, 36.75], [-1.02, -2.66, 36.65], [-0.87, -0.78, 36.56], [-5.91, -1.74, 35.93], [-6.88, -2.81, 34.95], [-0.93, -0.7, 34.69], [-1.92, -1.75, 33.68], [-6.92, -2.8, 33.13], [-0.79, -2.95, 32.93], [-7.05, -4.72, 32.9]], "largest_force_eV_per_A": 0.059}, "notes_on_the_results": {"warnings": ["Sr₂NI's bare levels, and so the dipole, are those of its partly filled plane, and may be far from a real surface's. So may the line-up, where the crystals hardly bond."]}, "run_times": ["structure search with the learned potential PET-MAD and D3 (272 atoms): 645 s on 16 vCPUs (Intel Xeon).", "r²SCAN+rVV10 potentials and edges of a bulk crystal in our DFT code, 2 runs (4 to 10 atoms): 5 s each on 16 vCPUs (AMD EPYC, Intel Xeon).", "HSE06 band edges of a bulk crystal in our DFT code, 2 runs (4 to 10 atoms): 7 to 27 s each on 16 vCPUs (AMD EPYC, Intel Xeon).", "r²SCAN+rVV10 relaxation of a slab in our DFT code, 3 runs (72 to 272 atoms): 56 to 280 s each on 16 vCPUs (AMD EPYC, Intel Xeon).", "r²SCAN+rVV10 single point of a slab in our DFT code, 3 runs (72 to 272 atoms): 57 to 956 s each on 16 vCPUs (AMD EPYC, Intel Xeon)."]}